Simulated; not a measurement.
{"material": "PtIn2", "structure_type": "space group Fm-3m", "space_group": "Fm-3m (225)", "method": "Plane-wave PAW DFT, on a perfect, fully ordered crystal. r²SCAN, PBEsol and RPBE each relaxed it at 0 K within its space group, and searched its primitive cell for a lower electronic or magnetic state. Each keeps its own lattice. The main method is r²SCAN, whose lattice and moments any further method takes, with no such search. Spin–orbit coupling is left out unless it's named. The values are thermal means at 295 K over the interpolated bands' Fermi surface, of both spins. ρλ is the resistivity times the mean free path if every state has the same path, and at equal specularity and reflection a lower one usually means that walls and grain boundaries cost less. Its mean is that of the mean conductivity. The ballistic conductance is per area of the named plane. Sheets are counted in the double-zone scheme where the space group sticks bands together. A separate HSE06 run did search for a lower state, and the doubts give its result. These values have no lab check of their own.", "conventional_cell_by_method": {"r²SCAN": {"a_A": 6.4052}, "PBEsol": {"a_A": 6.3726}, "RPBE": {"a_A": 6.5376}}, "primitive_cell_in_r²SCAN": {"vectors_A": [[0.0, 3.2026, 3.2026], [3.2026, 0.0, 3.2026], [3.2026, 3.2026, 0.0]], "fractional_sites": [["Pt", 0.0, 0.0, 0.0], ["In", 0.25, 0.25, 0.25], ["In", 0.75, 0.75, 0.75]]}, "by_method": {"r²SCAN": {"rho_lambda_1e-16_ohm_m2": 9.51, "ballistic_conductance_1e15_S_m2": {"(001)": 0.799, "(110)": 0.765, "(111)": 0.804, "mean over all planes": 0.789}, "area_of_both_spins_per_A2": 32.2, "mean_speed_1e5_m_s": 12.3, "states_per_eV_and_atom": 0.368}, "PBEsol": {"rho_lambda_1e-16_ohm_m2": 9.42, "ballistic_conductance_1e15_S_m2": {"(001)": 0.807, "(110)": 0.772, "(111)": 0.812, "mean over all planes": 0.797}, "area_of_both_spins_per_A2": 32.5, "mean_speed_1e5_m_s": 11.8, "states_per_eV_and_atom": 0.382}, "RPBE": {"rho_lambda_1e-16_ohm_m2": 9.94, "ballistic_conductance_1e15_S_m2": {"(001)": 0.764, "(110)": 0.733, "(111)": 0.769, "mean over all planes": 0.754}, "area_of_both_spins_per_A2": 30.7, "mean_speed_1e5_m_s": 11.2, "states_per_eV_and_atom": 0.412}, "r²SCAN with spin–orbit coupling": {"rho_lambda_1e-16_ohm_m2": 9.81, "ballistic_conductance_1e15_S_m2": {"(001)": 0.767, "(110)": 0.743, "(111)": 0.781, "mean over all planes": 0.764}, "area_of_both_spins_per_A2": 31.2, "mean_speed_1e5_m_s": 11.7, "states_per_eV_and_atom": 0.372}, "LAK": {"rho_lambda_1e-16_ohm_m2": 9.57, "ballistic_conductance_1e15_S_m2": {"(001)": 0.794, "(110)": 0.762, "(111)": 0.797, "mean over all planes": 0.784}, "area_of_both_spins_per_A2": 31.9, "mean_speed_1e5_m_s": 12.4, "states_per_eV_and_atom": 0.364}, "TASK": {"rho_lambda_1e-16_ohm_m2": 9.56, "ballistic_conductance_1e15_S_m2": {"(001)": 0.795, "(110)": 0.761, "(111)": 0.798, "mean over all planes": 0.784}, "area_of_both_spins_per_A2": 32.0, "mean_speed_1e5_m_s": 13.2, "states_per_eV_and_atom": 0.342}, "HSE06": {"rho_lambda_1e-16_ohm_m2": 9.42, "ballistic_conductance_1e15_S_m2": {"(001)": 0.806, "(110)": 0.772, "(111)": 0.812, "mean over all planes": 0.796}, "area_of_both_spins_per_A2": 32.5, "mean_speed_1e5_m_s": 13.8, "states_per_eV_and_atom": 0.332}}, "mean_rho_lambda": {"range_across_methods_as_percent_of_their_mean": 5.5, "over_copper's_in_the_same_functional": {"r²SCAN": 1.45, "PBEsol": 1.44, "RPBE": 1.44, "r²SCAN with spin–orbit coupling": 1.49, "LAK": 1.45, "TASK": 1.46, "HSE06": 1.43}}, "sheets_in_r²SCAN_at_0_K_with_at_least_1_percent_of_the_area": [{"copies": 1, "form": "open", "percent_of_the_area": 43.0, "mean_speed_1e5_m_s": 9.66}, {"copies": 1, "form": "open", "percent_of_the_area": 43.0, "mean_speed_1e5_m_s": 13.7}, {"copies": 1, "form": "closed, around holes", "percent_of_the_area": 14.0, "mean_speed_1e5_m_s": 16.2}], "percent_of_the_projected_states_within_0.1_eV_of_the_Fermi_level_in_r²SCAN": {"Pt s": 3, "Pt p": 4, "Pt d": 20, "In s": 11, "In p": 61, "In d": 1}, "notes_on_the_results": {"doubts": ["In HSE06 the program warned of a possible lower state, with a gap or unpaired spins, though true metals can get that warning too. A search of the primitive cell found none."]}, "run_times": ["r²SCAN relaxation of the crystal, with a search for lower electronic states, in the DFT code (3 atoms): 24 s on 32 vCPUs (AMD EPYC).", "PBEsol relaxation of the crystal, with a search for lower electronic states, in the DFT code (3 atoms): 31 s on 32 vCPUs (Intel Xeon).", "RPBE relaxation of the crystal, with a search for lower electronic states, in the DFT code (3 atoms): 63 s on 32 vCPUs (Intel Xeon).", "r²SCAN Fermi surface, in the DFT code (3 atoms): 21 s on 16 vCPUs (Intel Xeon Platinum 8488C).", "PBEsol Fermi surface, in the DFT code (3 atoms): 6 s on 16 vCPUs (Intel Xeon Platinum 8488C).", "RPBE Fermi surface, in the DFT code (3 atoms): 6 s on 16 vCPUs (Intel Xeon Platinum 8488C).", "r²SCAN with spin–orbit coupling Fermi surface, in the DFT code (3 atoms): 24 s on 16 vCPUs (Intel Xeon Platinum 8488C).", "LAK Fermi surface, in the DFT code (3 atoms): 9 s on 16 vCPUs (Intel Xeon Platinum 8488C).", "TASK Fermi surface, in the DFT code (3 atoms): 10 s on 16 vCPUs (Intel Xeon Platinum 8488C).", "HSE06 Fermi surface, in the DFT code (3 atoms): 29 s on 16 vCPUs (Intel Xeon Platinum 8488C).", "HSE06 Fermi surface after a search for lower electronic states, in the DFT code (3 atoms): 69 s on 16 vCPUs (Intel Xeon 6975P-C)."]}